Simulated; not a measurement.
{"property": "how strain changes a point defect's energies", "host": "zinc-blende InP", "formula": "InP", "defect": "Li on a site of In", "symbol": "Li_In", "method": "Plane-wave PAW DFT, in a supercell of 256 sites with one k-point away from Γ, Gaussian smearing of 0.01 eV and no symmetry, at 0 K and without vibrations, dispersion or spin–orbit coupling. Each charge starts from its own lowest site, structure and spin, which a search of many sites, rebonded shapes and random moves had found in r²SCAN and HSE06, without strain. HSE06 relaxed the atoms to 0.005 eV/Å without strain, and to 0.01 at each strain of the series. DD-r²SCAN and r²SCAN each moved the atoms again, without strain. Each method has its own lattice and elastic constants, and its cutoff's middle is 390 eV in HSE06, 450 eV in DD-r²SCAN and 450 eV in r²SCAN. DD-r²SCAN is a dielectric-dependent global hybrid on r²SCAN, whose 10.3% of exact exchange is the inverse of r²SCAN's optical permittivity. Each relaxed cell was searched for lower electronic states, with an open shell's net spin held. A strained one starts from the unstrained structure and magnetic order, so another form may come lower under strain. Dipoles come from the stress less the perfect supercell's, averaged over the defect's own symmetry. Charged formation energies have Kumagai and Oba's correction, with r²SCAN's static permittivity and its slope in the strain. Their dipoles take the band edge's own slope, in place of the program's estimated offset.", "known_error": "Against measurements, and as a share of their mean size, HSE06 missed the volumes of 12 dopants in Si, Ge, GaAs and diamond by 20% on average, the pressure shifts of 16 levels in Si, Ge, GaAs and InP by 19%, and the traceless dipoles of 6 defects in Si and diamond by 26%, with every clear sign right. Most of those levels' shifts are largely the band's own. No other host was checked, and so no oxide or nitride.", "definitions": "Strain and stress are positive in tension. The conventional cell's a lies along x and its b in the plane of x and y, and tensors are listed as xx, yy, zz, yz, xz and xy. The elastic dipole is minus the formation energy's slope in the strain, with the atoms' chemical potentials fixed. The relaxation volume is that energy's slope in the pressure, where 1 Å³ is 6.24 meV/GPa. It's the crystal's change of volume at a fixed number of sites. An atom's listed neighbours are only its nearest, and may leave out bonds that are over about a tenth longer. A charged defect's values depend on where its electrons go, and have the Fermi level tied to the valence band's top unless they name the conduction band. Where a strain splits either edge, dipoles and slopes take its mean, while the series takes the highest valence state and the lowest conduction one. Under biaxial strain the crystal is a film on the named plane with a free face, and under uniaxial stress a bar along the named direction with free sides, both by linear elasticity. Slopes are for the printed orientation under each equivalent plane or direction. The series takes at each sign the one that lowers the energy most, as if the defect could turn. Each charge is oriented and turned by itself, so the difference of two charges' printed slopes needn't be a level's.", "notes": ["By the search it can also take the charge 0, at which it wasn't strained.", "At a biaxial strain of -2% in HSE06, the charge -1 may have changed its form, as an atom moved 0.25 Å and its spin moved."], "host_crystal": {"space_group": "F-43m", "a_b_c_Å": {"HSE06": [5.902, 5.902, 5.902], "DD-r²SCAN": [5.892, 5.892, 5.892], "r²SCAN": [5.907, 5.907, 5.907]}, "volume_per_atom_Å3": {"HSE06": 25.7, "DD-r²SCAN": 25.57, "r²SCAN": 25.76}, "bulk_modulus_GPa": {"HSE06": 69, "DD-r²SCAN": 71, "r²SCAN": 68}, "elastic_constants_in_HSE06_GPa": {"C11": 100, "C12": 54, "C44": 47}, "band_gap_eV": {"HSE06": 1.36, "DD-r²SCAN": 1.53, "r²SCAN": 1.03}, "gap_under_pressure_meV_per_GPa": {"HSE06": 88.5, "DD-r²SCAN": 87.7, "r²SCAN": 85.5}, "dipole_to_add_per_unit_charge_for_the_conduction_band_in_HSE06_eV": [6.1, 6.1, 6.1, 0.0, 0.0, 0.0]}, "states": [{"charge": -1, "net_spin_μB": 1, "structure_in_HSE06": {"point_group_within_0.04_Å": "3m", "in_words": "One Li has 3 P at 2.42 Å and 1 P at 2.79 Å, and lies on a site of In, which in the perfect crystal has 4 neighbours at a mean 2.56 Å. The largest moments, in μB, are 0.54 on P.", "nearest_atoms_Å": ["Li 0.00 0.00 0.00", "P 1.35 1.49 -1.35", "P -1.49 -1.35 -1.35", "P 1.35 -1.35 1.49", "P -1.61 1.61 1.61"]}, "Bader_charges_and_volumes_in_HSE06": "Li +0.86 e and 3.8 Å³; the perfect host's In +0.99 e and 21.4 Å³; the perfect host's P -0.99 e and 30.0 Å³", "elastic_dipole_eV": {"HSE06": [-2.2, -2.2, -2.2, -1.4, 1.4, 1.4], "DD-r²SCAN": [-2.6, -2.6, -2.6, -1.6, 1.6, 1.6], "r²SCAN": [-3.5, -3.5, -3.5, -1.8, 1.8, 1.8]}, "relaxation_volume_Å3": {"HSE06": -5.2, "DD-r²SCAN": -5.9, "r²SCAN": -8.3}, "relaxation_volume_with_the_Fermi_level_at_the_conduction_band_Å3": {"HSE06": -19.4, "DD-r²SCAN": -19.9, "r²SCAN": -22.0}, "slopes_of_the_formation_energy": {"meV_per_%_of_biaxial_strain": {"(0 0 1), (0 1 0), (1 0 0)": {"HSE06": 21, "DD-r²SCAN": 24, "r²SCAN": 32}}, "meV_per_%_of_strain_under_uniaxial_stress": {"[1 1 0], [0 1 -1], [1 0 1]": {"HSE06": -4, "DD-r²SCAN": -4, "r²SCAN": -2}, "[1 -1 0], [1 0 -1], [0 1 1]": {"HSE06": 25, "DD-r²SCAN": 28, "r²SCAN": 34}}}}, {"charge": -2, "net_spin_μB": 0, "structure_in_HSE06": {"point_group_within_0.04_Å": "-43m", "in_words": "One Li has 4 P at 2.45 Å, and lies on a site of In, which in the perfect crystal has 4 neighbours at a mean 2.56 Å.", "nearest_atoms_Å": ["Li 0.00 0.00 0.00", "P -1.41 -1.41 -1.41", "P 1.41 1.41 -1.41", "P 1.41 -1.41 1.41", "P -1.41 1.41 1.41"]}, "Bader_charges_and_volumes_in_HSE06": "Li +0.85 e and 3.6 Å³", "elastic_dipole_eV": {"HSE06": [-3.5, -3.5, -3.5, 0.0, 0.0, 0.0], "DD-r²SCAN": [-3.5, -3.5, -3.5, 0.0, 0.0, 0.0], "r²SCAN": [-3.6, -3.6, -3.6, 0.0, 0.0, 0.0]}, "relaxation_volume_Å3": {"HSE06": -8.1, "DD-r²SCAN": -7.9, "r²SCAN": -8.4}, "relaxation_volume_with_the_Fermi_level_at_the_conduction_band_Å3": {"HSE06": -36.4, "DD-r²SCAN": -36.0, "r²SCAN": -35.8}, "slopes_of_the_formation_energy": {"meV_per_%_of_biaxial_strain": {"(0 0 1), (0 1 0), (1 0 0)": {"HSE06": 32, "DD-r²SCAN": 32, "r²SCAN": 33}}, "meV_per_%_of_strain_under_uniaxial_stress": {"[1 1 0], [1 -1 0], [1 0 -1], [0 1 1], [0 1 -1], [1 0 1]": {"HSE06": 16, "DD-r²SCAN": 16, "r²SCAN": 16}}}}], "levels": [{"transition": "(-1/-2)", "above_the_valence_band_eV": {"HSE06": 0.31, "DD-r²SCAN": 0.35, "r²SCAN": 0.2}, "growth_of_its_distance_from_the_valence_band_meV_per_GPa": {"HSE06": -18, "DD-r²SCAN": -12, "r²SCAN": -1}, "growth_of_its_distance_from_the_conduction_band_meV_per_GPa": {"HSE06": 107, "DD-r²SCAN": 100, "r²SCAN": 86}}], "agreement_of_the_methods": "Each of the defect's volumes and slopes has 3 methods. Of the 10 that aren't close to zero, they agree on every sign, and their range is a median 16% of the largest size. They agree on the order of the charges' volumes.", "series_in_HSE06": {"hydrostatic_pressure": {"volume_change_%": [-1.5, 0.0, 1.5], "pressure_GPa": [1.08, 0.0, -1.0], "band_gap_eV": [1.456, 1.364, 1.272], "charge_-1": {"change_in_formation_energy_meV": [-40, 0, 26], "mean_distance_from_Li_to_its_3_nearest_P_Å": [2.403, 2.423, 2.44]}, "charge_-2": {"change_in_formation_energy_meV": [-58, 0, 47], "mean_distance_from_Li_to_its_4_nearest_P_Å": [2.422, 2.448, 2.474]}, "(-1/-2)_above_the_valence_band_eV": [0.289, 0.308, 0.329]}, "biaxial_strain_on_(0 0 1)_unless_another_is_named": {"strain_%": [-2.0, -1.0, 0.0, 1.0, 2.0], "stress_GPa": [-2.05, -0.99, 0.0, 0.94, 1.82], "volume_change_per_unit_strain": 0.93, "band_gap_eV": [1.398, 1.384, 1.364, 1.24, 1.119], "rise_of_the_valence_top_beyond_its_mean_slope_meV": [75, 36, 0, 66, 127], "what_spin–orbit_coupling_would_add_to_that_rise_meV": [-3, -2, 0, -21, -28], "charge_-1": {"change_in_formation_energy_meV": [-172, -67, 0, -54, -120], "mean_distance_from_Li_to_its_3_nearest_P_Å": [2.422, 2.412, 2.423, 2.435, 2.448]}, "charge_-2": {"change_in_formation_energy_meV": [-235, -109, 0, -104, -208], "mean_distance_from_Li_to_its_4_nearest_P_Å": [2.417, 2.432, 2.448, 2.464, 2.482]}, "(-1/-2)_above_the_valence_band_eV": [0.245, 0.265, 0.308, 0.258, 0.219]}, "uniaxial_stress_along_[1 1 0]_unless_another_is_named": {"strain_%": [-1.0, 0.0, 1.0], "stress_GPa": [-0.97, 0.0, 0.94], "volume_change_per_unit_strain": 0.46, "band_gap_eV": [1.339, 1.364, 1.302], "rise_of_the_valence_top_beyond_its_mean_slope_meV": [51, 0, 32], "what_spin–orbit_coupling_would_add_to_that_rise_meV": [-18, 0, -8], "charge_-1": {"direction": ["[1 -1 0]", null, "[1 1 0]"], "change_in_formation_energy_meV": [-83, 0, -38], "mean_distance_from_Li_to_its_3_nearest_P_Å": [2.419, 2.423, 2.431]}, "charge_-2": {"change_in_formation_energy_meV": [-121, 0, -51], "mean_distance_from_Li_to_its_4_nearest_P_Å": [2.44, 2.448, 2.456]}, "(-1/-2)_above_the_valence_band_eV": [0.269, 0.308, 0.295]}}, "run_times": ["HSE06 relaxation and search for lower states of the perfect supercell, in the DFT code (256 atoms): 72 s on one H200.", "HSE06 relaxation and search for lower states, in the DFT code, 2 runs (256 atoms): 71 to 73 s each on one H200.", "HSE06 relaxations and searches for lower states under strain of the perfect supercell, in the DFT code, 4 runs (256 atoms): 112 to 225 s each on one H200.", "HSE06 relaxations and searches for lower states under strain, in the DFT code, 2 runs (256 atoms): 536 to 567 s each on one H200.", "DD-r²SCAN relaxation and search for lower states of the perfect supercell, in the DFT code (256 atoms): 83 s on one H200.", "DD-r²SCAN relaxation and search for lower states, in the DFT code, 2 runs (256 atoms): 89 to 107 s each on one H200.", "r²SCAN relaxation and search for lower states of the perfect supercell, in the DFT code (256 atoms): 167 s on 32 vCPUs (AMD EPYC).", "r²SCAN relaxation and search for lower states, in the DFT code, 2 runs (256 atoms): 212 to 490 s each on 32 vCPUs (AMD EPYC, Intel Xeon)."]}